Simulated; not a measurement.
{"series": "added HX (1.1 per nm², or 1/6 for each (1×1) cell of the unreconstructed face), on bare AlN(10-10)", "what_changes": "the halogen X", "about": "These values are gathered from the members' own records, and the series may have further members that aren't given here. A pair of members is compared in the methods that have both. The methods disagree on it if two put it in opposite orders, each by more than any stated margin, and it's otherwise too close to tell if one is within that margin. Signs are counted likewise. A percentage is null where the mean size is within the margin. Agreement between methods doesn't show that they're right.", "quantities": [{"quantity": "the mean energy of HX(g) → HX(surface, split or whole), in eV", "methods_and_checks": ["r²SCAN+rVV10, on the lowest structures that a search on learned potentials and DFT's relaxations found. A mean or a change counts from the starting surface. RPBE, rev-vdW-DF2 and HSE06 are single points on the r²SCAN+rVV10 structures and lattice, and of those only rev-vdW-DF2 has dispersion. The cell keeps the untreated lattice, so a modified layer can be strained. Energies have no zero-point, thermal or spin–orbit terms, and none is a barrier. These values haven't been checked against measurements."], "members": [{"member": "F", "note": "The added atoms lie on the surface, and break none of its back bonds. Still whole: 0 of the 1 HF.", "r²SCAN+rVV10": -3.68, "RPBE": -3.13, "rev-vdW-DF2": -3.42, "HSE06": -3.47}, {"member": "Cl", "note": "The added atoms lie on the surface, and break none of its back bonds. Still whole: 0 of the 1 HCl.", "r²SCAN+rVV10": -3.5, "RPBE": -2.87, "rev-vdW-DF2": -3.23, "HSE06": -3.27}, {"member": "Br", "note": "The added atoms lie on the surface, and break none of its back bonds. Still whole: 0 of the 1 HBr.", "r²SCAN+rVV10": -3.52, "RPBE": -2.86, "rev-vdW-DF2": -3.24, "HSE06": -3.28}], "agreement": {"margin": 0.03, "all methods": {"on_each_member's_sign": {"agree": 3, "disagree": 0}, "on_each_pair's_order": {"agree": 2, "disagree": 0, "too_close_to_tell": 1}}, "RPBE against r²SCAN+rVV10": {"on_each_member's_sign": {"agree": 3, "disagree": 0}, "on_each_pair's_order": {"agree": 2, "disagree": 0, "too_close_to_tell": 1}, "mean_difference": 0.613, "mean_absolute_difference_as_percent_of_the_mean_size": 17.2, "mean_absolute_difference_in_changes_between_members_as_percent_of_their_mean_size": 61.1}, "rev-vdW-DF2 against r²SCAN+rVV10": {"on_each_member's_sign": {"agree": 3, "disagree": 0}, "on_each_pair's_order": {"agree": 2, "disagree": 0, "too_close_to_tell": 1}, "mean_difference": 0.27, "mean_absolute_difference_as_percent_of_the_mean_size": 7.6, "mean_absolute_difference_in_changes_between_members_as_percent_of_their_mean_size": 11.1}, "HSE06 against r²SCAN+rVV10": {"on_each_member's_sign": {"agree": 3, "disagree": 0}, "on_each_pair's_order": {"agree": 2, "disagree": 0, "too_close_to_tell": 1}, "mean_difference": 0.227, "mean_absolute_difference_as_percent_of_the_mean_size": 6.4, "mean_absolute_difference_in_changes_between_members_as_percent_of_their_mean_size": 16.7}}}, {"quantity": "the rise of the vacuum level over the slab's inside, in eV", "methods_and_checks": ["r²SCAN+rVV10, on the lowest structures that a search on learned potentials and DFT's relaxations found. A mean or a change counts from the starting surface. RPBE, rev-vdW-DF2 and HSE06 are single points on the r²SCAN+rVV10 structures and lattice, and of those only rev-vdW-DF2 has dispersion. The cell keeps the untreated lattice, so a modified layer can be strained. Energies have no zero-point, thermal or spin–orbit terms, and none is a barrier. These values haven't been checked against measurements."], "members": [{"member": "F", "r²SCAN+rVV10": 0.46, "RPBE": 0.45, "rev-vdW-DF2": 0.43, "HSE06": 0.49}, {"member": "Cl", "r²SCAN+rVV10": 0.57, "RPBE": 0.57, "rev-vdW-DF2": 0.53, "HSE06": 0.6}, {"member": "Br", "r²SCAN+rVV10": 0.6, "RPBE": 0.59, "rev-vdW-DF2": 0.55, "HSE06": 0.64}], "agreement": {"margin": 0.03, "all methods": {"on_each_member's_sign": {"agree": 3, "disagree": 0}, "on_each_pair's_order": {"agree": 2, "disagree": 0, "too_close_to_tell": 1}}, "RPBE against r²SCAN+rVV10": {"on_each_member's_sign": {"agree": 3, "disagree": 0}, "on_each_pair's_order": {"agree": 2, "disagree": 0, "too_close_to_tell": 1}, "mean_difference": -0.00667, "mean_absolute_difference_as_percent_of_the_mean_size": 1.2, "mean_absolute_difference_in_changes_between_members_as_percent_of_their_mean_size": 7.1}, "rev-vdW-DF2 against r²SCAN+rVV10": {"on_each_member's_sign": {"agree": 3, "disagree": 0}, "on_each_pair's_order": {"agree": 2, "disagree": 0, "too_close_to_tell": 1}, "mean_difference": -0.04, "mean_absolute_difference_as_percent_of_the_mean_size": 7.4, "mean_absolute_difference_in_changes_between_members_as_percent_of_their_mean_size": 14.3}, "HSE06 against r²SCAN+rVV10": {"on_each_member's_sign": {"agree": 3, "disagree": 0}, "on_each_pair's_order": {"agree": 2, "disagree": 0, "too_close_to_tell": 1}, "mean_difference": 0.0333, "mean_absolute_difference_as_percent_of_the_mean_size": 6.1, "mean_absolute_difference_in_changes_between_members_as_percent_of_their_mean_size": 7.1}}}]}